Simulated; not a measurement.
{"property": "local vibrational modes of a defect", "host": "wurtzite GaN", "formula": "GaN", "defect": "B on a site of Ga paired with an interstitial N", "symbol": "B_Ga–N_i", "charge": "+2", "space_group_of_the_host": "P6_3mc", "series": ["Local modes of an interstitial N paired with another defect, in wurtzite GaN", "Local modes of B_Ga–N_i in wurtzite GaN, by charge", "Local modes of B_Ga–N_i(+2) across hosts"], "method": "Every value is calculated by DFT, and not measured, in the plane-wave PAW program VASP 6.6.1, and is in the meta-GGA r²SCAN unless it's under another method's name. The cell has 72 sites, on the lattice of r²SCAN in our DFT code, with one mean-value k-point, a cutoff of 500 eV and the PAW files B_GW, Ga_d_GW and N_GW_new. Its charge has a uniform background, and its forces no correction for that. Each run began with a rough one in PBEsol, from neutral atoms, whose mismatch in charge can set off a BRMIX warning there. The form and spin that it starts from were the lowest at this charge in HSE06, in a search of many sites, shapes and spins in our DFT code, on an earlier build, in which this charge is stable for some Fermi levels. That leaves out states whose carrier spreads into the host's bands. Such a search misses a lower form in about 4% of cases. r²SCAN relaxed that start, and moved each light atom (N#2 and B#1) by ±0.02 Å along three axes. The other force constants began as the perfect supercell's in r²SCAN, with guessed springs for new bonds. Those that a local mode needs were then calculated, by further moves along it, until at least 95% of it lay along calculated moves. That analysis is by our own code. To compare methods, the screened hybrid HSE06 and the GGAs PBEsol and RPBE were each set to relax the defect in that cell, and to move it there along the highest of those modes, up to three (only the highest of a degenerate set), allowing for a small change in their shape. All keep that one lattice. Each method's own would change its values. There is no dispersion term, spin–orbit coupling, temperature or zero-point expansion of the lattice.", "lab_check": "For modes of heavier atoms, r²SCAN passed a check against 45 measured lines in semiconductors, with none in an oxide. It found no mode for one. Its harmonic values of the rest were 2.0% off on average and 9% at worst, and its changes between defects in one host were 8% off, with the right sign in 269 of the 270 that were over 3%. HSE06 was about 2% off, and PBEsol and RPBE 3 to 4% too low. Over both H and heavier atoms, 45 isotope shifts were 4.6% off. Most of the measured lines were read in abstracts, reviews and tables, and no mode in a gap of the host's bands was among them.", "known_error": "In 95 defects in oxides, nitrides and other crystals with wide gaps, a cell of about twice this size changed local modes by 0.5% on average and 2.6% at most, but for one that relaxed otherwise. A 2×2×2 k-mesh changed those of about 120 defects by 0.2% on average and 3% at most. Harder PAW files at 950 eV changed 115 defects' modes by 0.5% on average and 7% at most. Moving every atom changed three defects' by at most 0.2%. A mode near a band's edge can count as local in one cell and not in another, and one can be missed if it's weakly localised, above all in a gap, or if it lies mostly on a displaced neighbour. Under 1,000 cm⁻¹ HSE06's values, which come from its forces, are now and then rough. ", "definitions": "A local mode here lies outside the perfect crystal's phonon bands (over 1% above their top, or in a gap and 2.5% clear of them), and has at least 30% of its kinetic energy on the light atoms and their neighbours. The defect's other atoms may have modes of their own, which are given apart, and only where they were calculated and lie over 2% above the bands. The point group is that of the atoms within about 3 Å of the defect, to 0.05 Å. Modes that it makes degenerate are given as one, at their mean, since the cell's shape and its k-points can split them, and can lower the point group too. Wavenumbers are harmonic unless they're called anharmonic, and are for each element's commonest isotope. Whether a mode shows in infrared absorption or Raman scattering isn't calculated. A light atom's force constants and own wavenumbers are with every other atom held, along its three principal axes, and aren't lines of a spectrum. Its quartiles are those of the wavenumbers among which its kinetic energy along that axis is shared once all atoms move. Inside the host's bands these are rough, since they rest mostly on the perfect crystal's force constants, and are no sharp lines. A small v is a vacancy.", "structure_in_r²SCAN": {"shape": "One B lies 0.71 Å from a 4-fold site of Ga, with 3 N at 1.45 to 1.47 Å. One N lies 0.74 Å from a 4-fold site of Ga, with 2 N at 1.40 Å and 1 B at 1.45 Å. Those two atoms are 1.45 Å apart.", "point_group": "Cs", "atoms_Å": {"B#1": "0.000 0.000 0.000", "N#2": "0.002 1.202 -0.811", "N#3": "-1.279 1.635 -1.179", "N#4": "1.284 1.628 -1.181", "N#5": "0.001 0.321 1.426", "N#6": "0.005 -1.212 -0.831", "N#7": "3.165 -1.269 -1.068"}, "largest_force_left_eV/Å": 0.007}, "electrons_in_r²SCAN": {"net_spin_μB": 1, "moments_in_the_atoms'_spheres_μB": {"N#2": 0.45, "N#3": 0.08, "N#4": 0.08}, "least_gap_within_one_spin_at_the_k_point_eV": 2.0, "energies_of_other_net_spins_above_it_unrelaxed_eV": {"3 μB": 3.4}}, "top_of_the_host's_phonon_bands_in_r²SCAN": "742 cm⁻¹, from the force constants of a perfect cell of 156 sites. Those lack the long-range field of the longest longitudinal optical waves, which may lie higher, or in a gap. Without that field a gap among the optical bands can also close, and a mode in it then isn't listed.", "local_modes": [{"r²SCAN_wavenumber_cm⁻¹": 1341, "degeneracy": 1, "lies": "81% above the host's phonon bands", "motion": "It's shared by B#1 and N#2.", "shares_of_its_kinetic_energy": {"N#2": 0.55, "B#1": 0.38, "N#3": 0.03, "N#4": 0.03}, "moves_for_a_longest_of_1": {"B#1": "0.00 -0.76 0.54", "N#2": "0.00 0.80 -0.59", "N#3": "0.13 -0.16 0.14", "N#4": "-0.14 -0.16 0.14", "N#5": "0.00 0.02 -0.08", "N#6": "0.00 0.07 0.00"}, "changes_of_bonds_with_those_moves": {"N#2–N#4": -0.61, "N#2–N#3": -0.61, "B#1–N#2": 1.93, "B#1–N#5": -0.44, "B#1–N#6": -0.38}, "direction_of_N#2's_move": "54° from the c axis", "isotopes_in_r²SCAN": [{"change": "¹⁵N in place of ¹⁴N at N#2", "wavenumber_cm⁻¹": 1317, "shift_cm⁻¹": -24.3}, {"change": "¹⁰B in place of ¹¹B at B#1", "wavenumber_cm⁻¹": 1367, "shift_cm⁻¹": 25.8}], "by_method_cm⁻¹": {"r²SCAN": 1341, "HSE06": 1375, "PBEsol": 1332, "RPBE": 1331}, "methods'_range_as_%_of_their_mean": 3.3}, {"r²SCAN_wavenumber_cm⁻¹": 1120, "degeneracy": 1, "lies": "51% above the host's phonon bands", "shares_of_its_kinetic_energy": {"B#1": 0.66, "N#5": 0.18, "N#6": 0.14}, "moves_for_a_longest_of_1": {"B#1": "0.00 -0.53 -0.85", "N#5": "0.00 0.07 0.46", "N#6": "0.00 0.32 0.25"}, "changes_of_bonds_with_those_moves": {"B#1–N#5": 1.41, "B#1–N#6": -1.32}, "direction_of_B#1's_move": "32° from the c axis", "isotopes_in_r²SCAN": [{"change": "¹⁰B in place of ¹¹B at B#1", "wavenumber_cm⁻¹": 1157, "shift_cm⁻¹": 36.5}], "by_method_cm⁻¹": {"r²SCAN": 1120, "HSE06": 1141, "PBEsol": 1116, "RPBE": 1135}, "methods'_range_as_%_of_their_mean": 2.3}, {"r²SCAN_wavenumber_cm⁻¹": 973, "degeneracy": 1, "lies": "31% above the host's phonon bands", "shares_of_its_kinetic_energy": {"B#1": 0.31, "N#6": 0.18, "N#5": 0.16, "N#2": 0.14, "N#4": 0.09, "N#3": 0.09}, "moves_for_a_longest_of_1": {"B#1": "0.00 0.88 -0.47", "N#2": "0.00 0.46 -0.38", "N#3": "0.32 -0.28 0.23", "N#4": "-0.32 -0.28 0.24", "N#5": "0.00 -0.16 0.62", "N#6": "0.00 -0.65 -0.19"}, "changes_of_bonds_with_those_moves": {"N#2–N#4": -0.68, "N#2–N#3": -0.68, "B#1–N#2": -0.4, "B#1–N#5": 0.83, "B#1–N#6": 1.11}, "direction_of_B#1's_move": "62° from the c axis", "isotopes_in_r²SCAN": [{"change": "¹⁵N in place of ¹⁴N at N#2", "wavenumber_cm⁻¹": 968, "shift_cm⁻¹": -4.9}, {"change": "¹⁰B in place of ¹¹B at B#1", "wavenumber_cm⁻¹": 987, "shift_cm⁻¹": 14.1}], "by_method_cm⁻¹": {"r²SCAN": 973, "HSE06": 994, "PBEsol": 967, "RPBE": 967}, "methods'_range_as_%_of_their_mean": 2.8}, {"r²SCAN_wavenumber_cm⁻¹": 935, "degeneracy": 1, "lies": "26% above the host's phonon bands", "shares_of_its_kinetic_energy": {"N#2": 0.59, "N#3": 0.19, "N#4": 0.19}, "moves_for_a_longest_of_1": {"N#2": "1.00 0.00 0.00", "N#3": "-0.50 0.22 -0.19", "N#4": "-0.49 -0.21 0.19"}, "changes_of_bonds_with_those_moves": {"N#2–N#4": -1.48, "N#2–N#3": 1.48}, "direction_of_N#2's_move": "90° from the c axis", "isotopes_in_r²SCAN": [{"change": "¹⁵N in place of ¹⁴N at N#2", "wavenumber_cm⁻¹": 917, "shift_cm⁻¹": -18.3}]}, {"r²SCAN_wavenumber_cm⁻¹": 803, "degeneracy": 1, "lies": "8% above the host's phonon bands", "motion": "It's mostly a motion of other atoms, with under a tenth of its kinetic energy on N#2 and B#1.", "shares_of_its_kinetic_energy": {"N#6": 0.26, "N#5": 0.26, "N#4": 0.18, "N#3": 0.18, "B#1": 0.07}, "moves_for_a_longest_of_1": {"B#1": "-0.03 -0.46 0.33", "N#2": "0.01 0.12 -0.02", "N#3": "-0.65 0.41 -0.33", "N#4": "0.65 0.41 -0.33", "N#5": "0.02 0.28 0.95", "N#6": "0.02 -0.80 -0.60", "N#7": "0.04 -0.02 -0.03"}, "changes_of_bonds_with_those_moves": {"N#2–N#4": 0.77, "N#2–N#3": 0.77, "B#1–N#2": 0.68, "B#1–N#5": 0.77, "B#1–N#6": 0.8}, "isotopes_in_r²SCAN": [{"change": "¹⁰B in place of ¹¹B at B#1", "wavenumber_cm⁻¹": 805, "shift_cm⁻¹": 2.3}]}, {"r²SCAN_wavenumber_cm⁻¹": 520, "degeneracy": 1, "lies": "in the gap between the host's phonon bands, from 342 to 538 cm⁻¹", "motion": "It's mostly a motion of other atoms, with under a tenth of its kinetic energy on N#2 and B#1.", "shares_of_its_kinetic_energy": {"N#3": 0.22, "N#6": 0.21, "N#4": 0.16, "N#5": 0.03}, "moves_for_a_longest_of_1": {"B#1": "-0.29 0.13 0.05", "N#2": "0.12 0.08 0.06", "N#3": "-0.17 -0.84 -0.51", "N#4": "0.16 -0.53 -0.66", "N#5": "0.33 -0.11 0.07", "N#6": "-0.84 0.32 -0.37", "N#7": "-0.22 0.02 -0.11"}, "changes_of_bonds_with_those_moves": {"N#2–N#3": 0.13}}, {"r²SCAN_wavenumber_cm⁻¹": 519, "degeneracy": 1, "lies": "in the gap between the host's phonon bands, from 342 to 538 cm⁻¹", "motion": "It's mostly a motion of other atoms, with under a tenth of its kinetic energy on N#2 and B#1.", "shares_of_its_kinetic_energy": {"N#6": 0.37, "N#4": 0.14, "N#5": 0.07, "N#3": 0.07, "N#7": 0.06, "B#1": 0.04}, "moves_for_a_longest_of_1": {"B#1": "0.34 0.07 0.04", "N#2": "-0.11 0.01 0.01", "N#3": "-0.10 -0.22 -0.34", "N#4": "0.11 -0.54 -0.24", "N#5": "-0.43 -0.04 0.05", "N#6": "0.96 0.19 -0.21", "N#7": "0.39 -0.13 0.05"}, "isotopes_in_r²SCAN": [{"change": "¹⁰B in place of ¹¹B at B#1", "wavenumber_cm⁻¹": 520, "shift_cm⁻¹": 0.5}, {"change": "¹⁵N in place of ¹⁴N at N#6", "wavenumber_cm⁻¹": 510, "shift_cm⁻¹": -8.9}]}, {"r²SCAN_wavenumber_cm⁻¹": 488, "degeneracy": 1, "lies": "in the gap between the host's phonon bands, from 342 to 538 cm⁻¹", "motion": "It's mostly a motion of other atoms, with under a tenth of its kinetic energy on N#2 and B#1.", "shares_of_its_kinetic_energy": {"N#3": 0.34, "N#4": 0.34, "N#5": 0.08, "N#2": 0.08}, "moves_for_a_longest_of_1": {"B#1": "0.22 0.00 0.00", "N#2": "0.48 -0.01 -0.01", "N#3": "-0.06 -0.78 0.62", "N#4": "-0.06 0.81 -0.57", "N#5": "-0.50 0.01 0.00", "N#6": "0.17 -0.01 0.01", "N#7": "-0.07 0.05 0.01"}, "isotopes_in_r²SCAN": [{"change": "¹⁵N in place of ¹⁴N at N#2", "wavenumber_cm⁻¹": 487, "shift_cm⁻¹": -1.3}]}, {"r²SCAN_wavenumber_cm⁻¹": 436, "degeneracy": 1, "lies": "in the gap between the host's phonon bands, from 342 to 538 cm⁻¹", "shares_of_its_kinetic_energy": {"N#2": 0.26, "N#6": 0.19, "N#5": 0.13, "N#3": 0.1, "N#4": 0.1, "B#1": 0.08}, "moves_for_a_longest_of_1": {"B#1": "-0.01 -0.59 -0.24", "N#2": "0.00 0.16 0.99", "N#3": "-0.12 -0.28 0.55", "N#4": "0.11 -0.28 0.55", "N#5": "-0.01 -0.70 -0.19", "N#6": "0.00 -0.22 -0.83"}, "direction_of_N#2's_move": "9° from the c axis", "isotopes_in_r²SCAN": [{"change": "¹⁵N in place of ¹⁴N at N#2", "wavenumber_cm⁻¹": 433, "shift_cm⁻¹": -3.7}, {"change": "¹⁰B in place of ¹¹B at B#1", "wavenumber_cm⁻¹": 438, "shift_cm⁻¹": 1.6}]}, {"r²SCAN_wavenumber_cm⁻¹": 415, "degeneracy": 1, "lies": "in the gap between the host's phonon bands, from 342 to 538 cm⁻¹", "shares_of_its_kinetic_energy": {"N#5": 0.56, "B#1": 0.22, "N#6": 0.04, "N#3": 0.03}, "moves_for_a_longest_of_1": {"B#1": "0.70 -0.02 0.03", "N#2": "0.03 -0.04 -0.01", "N#3": "-0.02 -0.18 0.12", "N#4": "-0.01 0.11 -0.09", "N#5": "1.00 0.01 0.02", "N#6": "0.26 -0.01 0.03"}, "direction_of_B#1's_move": "88° from the c axis", "isotopes_in_r²SCAN": [{"change": "¹⁰B in place of ¹¹B at B#1", "wavenumber_cm⁻¹": 419, "shift_cm⁻¹": 4.0}, {"change": "¹⁵N in place of ¹⁴N at N#5", "wavenumber_cm⁻¹": 407, "shift_cm⁻¹": -8.2}]}, {"r²SCAN_wavenumber_cm⁻¹": 400, "degeneracy": 1, "lies": "in the gap between the host's phonon bands, from 342 to 538 cm⁻¹", "shares_of_its_kinetic_energy": {"N#2": 0.2, "N#6": 0.2, "N#4": 0.1, "N#3": 0.09, "B#1": 0.09, "N#5": 0.06}, "moves_for_a_longest_of_1": {"B#1": "0.09 0.38 -0.66", "N#2": "0.01 0.99 0.12", "N#3": "0.05 0.62 -0.30", "N#4": "-0.04 0.65 -0.32", "N#5": "0.11 -0.21 -0.51", "N#6": "0.06 0.51 -0.86"}, "isotopes_in_r²SCAN": [{"change": "¹⁵N in place of ¹⁴N at N#2", "wavenumber_cm⁻¹": 397, "shift_cm⁻¹": -2.7}, {"change": "¹⁰B in place of ¹¹B at B#1", "wavenumber_cm⁻¹": 401, "shift_cm⁻¹": 1.7}]}], "light_atoms_in_r²SCAN": [{"atom": "N#2", "neighbours_Å": {"N#4": 1.401, "N#3": 1.401, "B#1": 1.45}, "principal_axes": [{"axis": "0.00 -0.80 0.60", "force_constant_eV/Å²": 61.0, "own_wavenumber_cm⁻¹": 1088, "quartiles_cm⁻¹": [580, 1340, 1340]}, {"axis": "1.00 0.00 0.00", "force_constant_eV/Å²": 29.4, "own_wavenumber_cm⁻¹": 756, "quartiles_cm⁻¹": [280, 940, 940]}, {"axis": "0.00 0.60 0.80", "force_constant_eV/Å²": 9.87, "own_wavenumber_cm⁻¹": 438, "quartiles_cm⁻¹": [330, 400, 440]}]}, {"atom": "B#1", "neighbours_Å": {"N#2": 1.45, "N#5": 1.462, "N#6": 1.47}, "principal_axes": [{"axis": "0.00 -0.79 0.61", "force_constant_eV/Å²": 43.1, "own_wavenumber_cm⁻¹": 1031, "quartiles_cm⁻¹": [700, 970, 1340]}, {"axis": "0.00 0.61 0.79", "force_constant_eV/Å²": 36.3, "own_wavenumber_cm⁻¹": 946, "quartiles_cm⁻¹": [440, 1120, 1120]}, {"axis": "1.00 0.00 0.00", "force_constant_eV/Å²": 16.6, "own_wavenumber_cm⁻¹": 641, "quartiles_cm⁻¹": [410, 730, 740]}]}], "bonds_by_method_Å": {"mean from N#2 to N#4 and N#3": {"r²SCAN": 1.401, "HSE06": 1.388, "PBEsol": 1.393, "RPBE": 1.402}, "mean from B#1 to N#2, N#5 and N#6": {"r²SCAN": 1.46, "HSE06": 1.46, "PBEsol": 1.464, "RPBE": 1.462}}, "host_crystal": {"primitive_cell_Å": ["3.1839 0.0000 0.0000", "-1.5920 2.7574 0.0000", "0.0000 0.0000 5.1846"], "supercell_matrices": {"72 sites": [[-2, 1, 1], [2, -1, 1], [3, 3, 1]]}}, "run_times": ["r²SCAN relaxation, force constants and local modes, in VASP, in the small cell (73 atoms): 11,816 s on 16 vCPUs (Intel Xeon).", "HSE06 relaxation and displacements, in VASP, in the small cell (73 atoms): 7,764 s on 32 vCPUs (Intel Xeon).", "PBEsol relaxation and displacements, in VASP, in the small cell (73 atoms): 782 s on 16 vCPUs (Intel Xeon).", "RPBE relaxation and displacements, in VASP, in the small cell (73 atoms): 1,083 s on 16 vCPUs (AMD EPYC).", "r²SCAN single point at another spin, in VASP, in the small cell (73 atoms): 173 s on 16 vCPUs (Intel Xeon)."]}